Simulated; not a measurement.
{"subject": "Diffusion of Ta along the (10-11)[1-210] symmetric tilt boundary of Ru (hcp)", "series": ["Solutes and the host's own atoms diffusing along the (10-11)[1-210] symmetric tilt boundary of Ru (hcp), in which the moving element changes", "Diffusion of Ta along grain boundaries of Ru (hcp), in which the boundary changes", "Diffusion of Ta along the (10-11)[1-210] symmetric tilt boundary of metals, in which the host changes"], "method": "Plane-wave PAW r²SCAN, at a cutoff of 450 eV, with no spin–orbit coupling, zero-point energy, tunnelling or entropy. The periodic cell has 140 sites and one defect, 8.3 Å from its images. Its size is fixed, as are the atoms at its second boundary, 14.4 Å away. The perfect crystal's cell has 96 sites, and meshes that are about as dense. A learned potential proposed the defect's forms and the hops between them, some of several atoms at once, within about 4.5 Å of the boundary. An optimiser of ours then relaxed on r²SCAN's forces the forms that might be lowest, and the forms and saddles of the lowest routes, aiming at 0.03 eV/Å, on 6 k-points and with a Gaussian smearing of 0.25 eV. Those runs had no spin. It passed by those of the host's hops that the potential, corrected by the case's DFT results, put about 0.3 eV or more under their route's top. Each relaxed hop was traced from end to end, in steps that move no atom by more than about 1 Å, so a short one may have no points but its ends and its top. No frequencies were calculated. Each energy is a single point on 29 k-points, with a search for lower electronic states, extrapolated from a smearing of 0.15 eV. There the program solves a few k-points and interpolates to the rest, and the search's trials take a coarser mesh. The other methods are such single points on r²SCAN's deciding structures, on 29 k-points, scaled to their own volume of Ru: PBEsol (360 eV, lengths × 0.9954) and RPBE (360 eV, lengths × 1.0116). Lengths, charges and moments are r²SCAN's. A route is a chain of hops that carries Ta on without end, at least partly along the named direction, and its migration barrier is its highest point over that defect's lowest form. A guest and its vacancy or extra atom travel together, within about half the cell's width, so routes on which they part are left out. Each activation energy counts from the lowest state in its own cell, so where the boundary binds the mover it can have a higher one than the crystal and still carry more. An activation energy adds the cost of forming that defect from the lowest state of Ta in the same cell, with the host's atoms taken from or given to the perfect crystal.", "known_errors": "In random cases without a gap, a second search, twice as hard and on another potential, changed the easiest direction's value by 0.03 eV on average (2% of the mean value), and by over 0.1 eV in 4 of 32, and the other direction's by 0.02 eV on average (1% of the mean value), and by over 0.1 eV in 3 of 32. In tests, mostly of metals' grain boundaries, a new search in a cell of about twice the area changed the easiest direction's value by 0.15 eV on average (8% of the mean value), and by over 0.1 eV in 7 of 12, and the other direction's by 0.13 eV on average (6% of the mean value), and by over 0.1 eV in 3 of 11. One ordered boundary or interface at 0 K isn't a real one, which is more disordered and has many routes.", "lab_check": "This sort missed its lab check, of activation energies in metals. Differences between guests in one metal were off by 0.41 eV, or 148% of their measured size. Differences between metals' self-diffusion were off by 0.50 eV, or 54% of their measured size. Most guests' measurements are of the triple product, which includes segregation, and were compared with the route's top over the guest in the perfect crystal. The median of three of our higher-energy boundaries stood for a polycrystal. Each was taken in its easiest direction, though a real polycrystal needs the harder ones too.", "clean_boundary": {"method": "r²SCAN", "crystal": "hcp", "disorientation_deg": 57.59, "energy_J_m2": 0.591, "excess_volume_A": 0.06, "work_of_separation_J_m2": 5.73, "roomiest_hole_radius_A": 1.89, "roomiest_hole_radius_in_the_bulk_A": 1.89, "repeat_in_coincidence_cells": 1, "found_by": "A search of 1,969 trials on interatomic potentials, ranked by the learned PET-MAD, varied the grains' slide, the boundary's number of atoms and its repeat, at the crystal's composition. r²SCAN relaxed the lowest candidates, and this is the lowest of those that ended soundly, or the simplest that ties with it."}, "in_the_perfect_crystal": [{"defect": "Ta on a site", "searched": {"PET-MAD": {"starts": 5, "forms": 1}, "r²SCAN": {"forms": 1}}, "forms": [{"form": "A", "Ta": {"neighbours_A": {"Ru": [2.68, 2.68, 2.68, 2.68, 2.68, 2.68, 2.74, 2.74, 2.74, 2.74, 2.74, 2.74]}, "next_atom_beyond_those_A": 3.78, "Voronoi_volume_A3": 14.0, "from_the_nearest_Ru_site_A": 0.0, "Bader_charge_e": 1.4}, "over_the_lowest_form_eV": {"r²SCAN": 0.0}}], "lowest_form_over_the_lowest_state_of_Ta_here_eV": {"r²SCAN": 0.0, "PBEsol": 0.0, "RPBE": 0.0}}, {"defect": "Ta in place of Ru, with one Ru vacancy", "searched": {"PET-MAD": {"starts": 40, "forms": 14, "paths": 50}, "r²SCAN": {"forms": 7, "paths": 3, "further_tops_looked_at": 2}}, "forms": [{"form": "A", "Ta": {"neighbours_A": {"Ru": [2.63, 2.63, 2.66, 2.66, 2.73, 2.74, 2.74, 2.75, 2.75, 2.79, 2.79]}, "next_atom_beyond_those_A": 3.68, "Voronoi_volume_A3": 15.4, "from_the_nearest_Ru_site_A": 0.13, "Bader_charge_e": 1.39}, "emptiest_Ru_site_before_it_was_emptied": {"neighbours_A": {"Ru": [2.64, 2.64, 2.64, 2.64, 2.64, 2.64, 2.7, 2.7, 2.7, 2.7, 2.7, 2.7]}, "next_atom_beyond_those_A": 3.78, "Voronoi_volume_A3": 13.5}, "nearest_atom_to_that_site_now_A": 2.51, "Ta_to_that_A": 2.51, "over_the_lowest_form_eV": {"r²SCAN": 0.0}}, {"form": "B", "Ta": {"neighbours_A": {"Ru": [2.67, 2.67, 2.68, 2.69, 2.69, 2.71, 2.71, 2.73, 2.73, 2.74, 2.75, 2.75]}, "next_atom_beyond_those_A": 3.75, "Voronoi_volume_A3": 14.1, "from_the_nearest_Ru_site_A": 0.03, "Bader_charge_e": 1.41}, "emptiest_Ru_site_before_it_was_emptied": {"neighbours_A": {"Ru": [2.64, 2.64, 2.64, 2.64, 2.64, 2.64, 2.7, 2.7, 2.7, 2.7, 2.7, 2.7]}, "next_atom_beyond_those_A": 3.78, "Voronoi_volume_A3": 13.5}, "nearest_atom_to_that_site_now_A": 2.56, "Ta_to_that_A": 5.02, "over_the_lowest_form_eV": {"r²SCAN": 0.03}}, {"form": "C", "Ta": {"neighbours_A": {"Ru": [2.64, 2.64, 2.67, 2.68, 2.68, 2.71, 2.72, 2.72, 2.77, 2.79, 2.86]}, "next_atom_beyond_those_A": 3.66, "Voronoi_volume_A3": 15.4, "from_the_nearest_Ru_site_A": 0.12, "Bader_charge_e": 1.38}, "emptiest_Ru_site_before_it_was_emptied": {"neighbours_A": {"Ru": [2.64, 2.64, 2.64, 2.64, 2.64, 2.64, 2.7, 2.7, 2.7, 2.7, 2.7, 2.7]}, "next_atom_beyond_those_A": 3.78, "Voronoi_volume_A3": 13.5}, "nearest_atom_to_that_site_now_A": 2.59, "Ta_to_that_A": 2.59, "over_the_lowest_form_eV": {"r²SCAN": 0.07}}, {"form": "D", "Ta": {"neighbours_A": {"Ru": [2.67, 2.67, 2.67, 2.67, 2.68, 2.68, 2.73, 2.73, 2.74, 2.74, 2.76, 2.76]}, "next_atom_beyond_those_A": 3.77, "Voronoi_volume_A3": 14.0, "from_the_nearest_Ru_site_A": 0.0, "Bader_charge_e": 1.42}, "emptiest_Ru_site_before_it_was_emptied": {"neighbours_A": {"Ru": [2.64, 2.64, 2.64, 2.64, 2.64, 2.64, 2.7, 2.7, 2.7, 2.7, 2.7, 2.7]}, "next_atom_beyond_those_A": 3.78, "Voronoi_volume_A3": 13.5}, "nearest_atom_to_that_site_now_A": 2.61, "Ta_to_that_A": 5.41, "over_the_lowest_form_eV": {"r²SCAN": 0.09}}, {"form": "E", "Ta": {"neighbours_A": {"Ru": [2.67, 2.67, 2.68, 2.68, 2.68, 2.68, 2.73, 2.73, 2.74, 2.74, 2.75, 2.75]}, "next_atom_beyond_those_A": 3.77, "Voronoi_volume_A3": 14.0, "from_the_nearest_Ru_site_A": 0.0, "Bader_charge_e": 1.4}, "emptiest_Ru_site_before_it_was_emptied": {"neighbours_A": {"Ru": [2.64, 2.64, 2.64, 2.64, 2.64, 2.64, 2.7, 2.7, 2.7, 2.7, 2.7, 2.7]}, "next_atom_beyond_those_A": 3.78, "Voronoi_volume_A3": 13.5}, "nearest_atom_to_that_site_now_A": 2.61, "Ta_to_that_A": 4.68, "over_the_lowest_form_eV": {"r²SCAN": 0.14}}], "lowest_form_over_the_lowest_state_of_Ta_here_eV": {"r²SCAN": 2.72, "PBEsol": 2.92, "RPBE": 2.57}, "main_hops": [{"hop": 1, "between_forms": ["C", "C"], "atoms_that_move_A": [["Ta", 2.47]], "Ta_at_the_top": {"neighbours_A": {"Ru": [2.44, 2.48, 2.48, 2.52, 2.89, 2.89, 2.89, 2.89]}, "next_atom_beyond_those_A": 3.5, "Voronoi_volume_A3": 17.3, "Bader_charge_e": 1.38}, "top_over_its_two_ends_eV": {"r²SCAN": [1.54, 1.54]}, "top_over_the_lowest_form_eV": {"r²SCAN": 1.62}}, {"hop": 2, "between_forms": ["one that isn't listed", "C"], "atoms_that_move_A": [["Ru", 2.66]], "Ru_at_the_top": {"neighbours_A": {"Ru": [2.4, 2.45, 2.45, 2.54, 2.8, 2.8, 2.86, 2.86]}, "next_atom_beyond_those_A": 3.42, "Voronoi_volume_A3": 16.8, "Bader_charge_e": 0.07}, "top_over_the_lowest_form_eV": {"r²SCAN": 2.32}}, {"hop": 3, "between_forms": ["E", "C"], "atoms_that_move_A": [["Ru", 2.64]], "Ru_at_the_top": {"neighbours_A": {"Ru": [2.39, 2.44, 2.44, 2.55, 2.81, 2.81, 2.82, 2.82]}, "next_atom_beyond_those_A": 3.47, "Voronoi_volume_A3": 16.8, "Bader_charge_e": 0.07}, "top_over_its_two_ends_eV": {"r²SCAN": [2.24, 2.3]}, "top_over_the_lowest_form_eV": {"r²SCAN": 2.37}}], "lowest_route_in_any_direction": {"hops_in_a_repeat": 6, "repeat_A": 2.7, "highest_hop": 3, "migration_barrier_eV": {"r²SCAN": 2.37, "PBEsol": 2.44, "RPBE": 2.18}}}, {"defect": "Ta as an interstitial, or on a site beside an interstitial Ru atom", "not_calculated": "The learned potential put this defect's forms, and any routes that it found, over 1 eV above another's."}], "at_the_boundary": [{"defect": "Ta on a site", "searched": {"PET-MAD": {"starts": 22, "forms": 6}, "r²SCAN": {"forms": 1}}, "forms": [{"form": "A", "Ta": {"height_A": 0.0, "neighbours_A": {"Ru": [2.64, 2.64, 2.65, 2.73, 2.73, 2.77, 2.77, 2.77, 2.77, 2.9, 2.9, 2.9, 2.9]}, "next_atom_beyond_those_A": 3.75, "Voronoi_volume_A3": 14.6, "from_the_nearest_Ru_site_A": 0.02, "Bader_charge_e": 1.41}, "over_the_lowest_form_eV": {"r²SCAN": 0.0}}], "lowest_form_over_the_lowest_state_of_Ta_here_eV": {"r²SCAN": 0.0, "PBEsol": 0.0, "RPBE": 0.0}}, {"defect": "Ta in place of Ru, with one Ru vacancy", "searched": {"PET-MAD": {"starts": 134, "forms": 109, "paths": 272}, "r²SCAN": {"forms": 14, "paths": 9, "further_tops_looked_at": 6}}, "forms": [{"form": "A", "Ta": {"height_A": 0.0, "neighbours_A": {"Ru": [2.71, 2.71, 2.72, 2.72, 2.72, 2.72, 2.74, 2.74, 2.93, 2.93, 2.93, 2.93]}, "next_atom_beyond_those_A": 3.66, "Voronoi_volume_A3": 15.9, "from_the_nearest_Ru_site_A": 0.07, "Bader_charge_e": 1.4}, "emptiest_Ru_site_before_it_was_emptied": {"height_A": 0.0, "neighbours_A": {"Ru": [2.53, 2.53, 2.61, 2.61, 2.61, 2.61, 2.62, 2.62, 2.62, 2.7, 2.7]}, "next_atom_beyond_those_A": 3.7, "Voronoi_volume_A3": 13.0}, "nearest_atom_to_that_site_now_A": 2.42, "Ta_to_that_A": 2.55, "over_the_lowest_form_eV": {"r²SCAN": 0.0}}, {"form": "B", "Ta": {"height_A": 2.03, "neighbours_A": {"Ru": [2.66, 2.66, 2.68, 2.73, 2.73, 2.76, 2.76, 2.8, 2.8, 2.85, 2.85]}, "next_atom_beyond_those_A": 3.5, "Voronoi_volume_A3": 16.0, "from_the_nearest_Ru_site_A": 0.26, "Bader_charge_e": 1.41}, "emptiest_Ru_site_before_it_was_emptied": {"height_A": 0.0, "neighbours_A": {"Ru": [2.53, 2.53, 2.61, 2.61, 2.61, 2.61, 2.62, 2.62, 2.62, 2.7, 2.7]}, "next_atom_beyond_those_A": 3.7, "Voronoi_volume_A3": 13.0}, "nearest_atom_to_that_site_now_A": 2.27, "Ta_to_that_A": 2.27, "over_the_lowest_form_eV": {"r²SCAN": 0.02}}, {"form": "C", "Ta": {"height_A": 2.22, "neighbours_A": {"Ru": [2.52, 2.63, 2.65, 2.68, 2.73, 2.74, 2.74, 2.74, 2.75, 2.76, 2.89, 2.9]}, "next_atom_beyond_those_A": 3.67, "Voronoi_volume_A3": 14.3, "from_the_nearest_Ru_site_A": 0.06, "Bader_charge_e": 1.39}, "emptiest_Ru_site_before_it_was_emptied": {"height_A": 0.0, "neighbours_A": {"Ru": [2.53, 2.53, 2.61, 2.61, 2.61, 2.61, 2.62, 2.62, 2.62, 2.7, 2.7]}, "next_atom_beyond_those_A": 3.7, "Voronoi_volume_A3": 13.0}, "nearest_atom_to_that_site_now_A": 2.39, "Ta_to_that_A": 3.66, "over_the_lowest_form_eV": {"r²SCAN": 0.31}}, {"form": "D", "Ta": {"height_A": 2.23, "neighbours_A": {"Ru": [2.53, 2.63, 2.65, 2.68, 2.72, 2.73, 2.74, 2.75, 2.75, 2.75, 2.86, 2.88]}, "next_atom_beyond_those_A": 3.7, "Voronoi_volume_A3": 14.2, "from_the_nearest_Ru_site_A": 0.05, "Bader_charge_e": 1.4}, "emptiest_Ru_site_before_it_was_emptied": {"height_A": 0.0, "neighbours_A": {"Ru": [2.53, 2.53, 2.61, 2.61, 2.61, 2.61, 2.62, 2.62, 2.62, 2.7, 2.7]}, "next_atom_beyond_those_A": 3.7, "Voronoi_volume_A3": 13.0}, "nearest_atom_to_that_site_now_A": 2.42, "Ta_to_that_A": 4.57, "over_the_lowest_form_eV": {"r²SCAN": 0.37}}, {"form": "E", "Ta": {"height_A": 2.26, "neighbours_A": {"Ru": [2.53, 2.62, 2.63, 2.68, 2.69, 2.72, 2.79, 2.82, 2.84, 2.92, 2.96]}, "next_atom_beyond_those_A": 3.49, "Voronoi_volume_A3": 15.7, "from_the_nearest_Ru_site_A": 0.13, "Bader_charge_e": 1.4}, "emptiest_Ru_site_before_it_was_emptied": {"height_A": 2.28, "neighbours_A": {"Ru": [2.53, 2.61, 2.63, 2.63, 2.68, 2.68, 2.68, 2.68, 2.7, 2.7, 2.89, 2.89]}, "next_atom_beyond_those_A": 3.7, "Voronoi_volume_A3": 13.7}, "nearest_atom_to_that_site_now_A": 2.39, "Ta_to_that_A": 2.58, "over_the_lowest_form_eV": {"r²SCAN": 0.58}}, {"form": "F", "Ta": {"height_A": 1.93, "neighbours_A": {"Ru": [2.6, 2.64, 2.67, 2.68, 2.68, 2.69, 2.71, 2.74, 2.78, 2.79, 2.8]}, "next_atom_beyond_those_A": 3.7, "Voronoi_volume_A3": 15.0, "from_the_nearest_Ru_site_A": 0.08, "Bader_charge_e": 1.37}, "emptiest_Ru_site_before_it_was_emptied": {"height_A": 2.28, "neighbours_A": {"Ru": [2.53, 2.61, 2.63, 2.63, 2.68, 2.68, 2.68, 2.68, 2.7, 2.7, 2.89, 2.89]}, "next_atom_beyond_those_A": 3.7, "Voronoi_volume_A3": 13.7}, "nearest_atom_to_that_site_now_A": 2.43, "Ta_to_that_A": 2.66, "over_the_lowest_form_eV": {"r²SCAN": 0.76}}, {"form": "G", "Ta": {"height_A": 2.24, "neighbours_A": {"Ru": [2.5, 2.65, 2.68, 2.69, 2.7, 2.72, 2.74, 2.74, 2.78, 2.87, 2.92]}, "next_atom_beyond_those_A": 3.54, "Voronoi_volume_A3": 15.3, "from_the_nearest_Ru_site_A": 0.09, "Bader_charge_e": 1.39}, "emptiest_Ru_site_before_it_was_emptied": {"height_A": 1.88, "neighbours_A": {"Ru": [2.61, 2.61, 2.61, 2.67, 2.68, 2.68, 2.7, 2.7, 2.72, 2.72, 2.72, 2.72]}, "next_atom_beyond_those_A": 3.76, "Voronoi_volume_A3": 13.6}, "nearest_atom_to_that_site_now_A": 2.48, "Ta_to_that_A": 2.61, "over_the_lowest_form_eV": {"r²SCAN": 0.83}}, {"form": "H", "Ta": {"height_A": 2.23, "neighbours_A": {"Ru": [2.54, 2.62, 2.68, 2.68, 2.72, 2.72, 2.74, 2.76, 2.77, 2.77, 2.88, 2.89]}, "next_atom_beyond_those_A": 3.67, "Voronoi_volume_A3": 14.3, "from_the_nearest_Ru_site_A": 0.05, "Bader_charge_e": 1.39}, "emptiest_Ru_site_before_it_was_emptied": {"height_A": 1.88, "neighbours_A": {"Ru": [2.61, 2.61, 2.61, 2.67, 2.68, 2.68, 2.7, 2.7, 2.72, 2.72, 2.72, 2.72]}, "next_atom_beyond_those_A": 3.76, "Voronoi_volume_A3": 13.6}, "nearest_atom_to_that_site_now_A": 2.51, "Ta_to_that_A": 3.73, "over_the_lowest_form_eV": {"r²SCAN": 0.87}}], "lowest_form_over_the_lowest_state_of_Ta_here_eV": {"r²SCAN": 1.94, "PBEsol": 2.1, "RPBE": 1.85}, "main_hops": [{"hop": 1, "between_forms": ["E", "E"], "atoms_that_move_A": [["Ta", 2.45]], "Ta_at_the_top": {"height_A": 2.1, "neighbours_A": {"Ru": [2.49, 2.56, 2.58, 2.58, 2.69, 2.7, 2.78, 2.79]}, "next_atom_beyond_those_A": 3.51, "Voronoi_volume_A3": 17.2, "Bader_charge_e": 1.37}, "top_over_its_two_ends_eV": {"r²SCAN": [1.16, 1.16]}, "top_over_the_lowest_form_eV": {"r²SCAN": 1.74}}, {"hop": 2, "between_forms": ["C", "E"], "atoms_that_move_A": [["Ru", 2.26]], "Ru_at_the_top": {"height_A": 1.02, "neighbours_A": {"Ru": [2.5, 2.51, 2.55, 2.56]}, "next_atom_beyond_those_A": 2.83, "Voronoi_volume_A3": 16.9, "Bader_charge_e": -0.03, "moment_muB": 0.55}, "top_over_its_two_ends_eV": {"r²SCAN": [1.63, 1.36]}, "top_over_the_lowest_form_eV": {"r²SCAN": 1.94}}, {"hop": 3, "between_forms": ["F", "G"], "atoms_that_move_A": [["Ta", 2.58]], "Ta_at_the_top": {"height_A": 2.2, "neighbours_A": {"Ru": [2.41, 2.43, 2.5, 2.52]}, "next_atom_beyond_those_A": 2.87, "Voronoi_volume_A3": 17.5, "Bader_charge_e": 1.34}, "top_over_its_two_ends_eV": {"r²SCAN": [1.59, 1.51]}, "top_over_the_lowest_form_eV": {"r²SCAN": 2.34}}, {"hop": 4, "between_forms": ["D", "H"], "atoms_that_move_A": [["Ru", 2.49]], "Ru_at_the_top": {"height_A": 0.76, "neighbours_A": {"Ru": [2.37, 2.45, 2.48, 2.51, 2.75, 2.86, 2.9, 2.91]}, "next_atom_beyond_those_A": 3.41, "Voronoi_volume_A3": 16.6, "Bader_charge_e": 0.07}, "top_over_its_two_ends_eV": {"r²SCAN": [2.27, 1.76]}, "top_over_the_lowest_form_eV": {"r²SCAN": 2.63}}], "lowest_route_along_[1-210]": {"hops_in_a_repeat": 5, "repeat_A": {"[1-210]": 2.7, "[10-1-2]": 0.0}, "highest_hop": 2, "migration_barrier_eV": {"r²SCAN": 1.94, "PBEsol": 2.0, "RPBE": 1.78}}, "lowest_route_along_[10-1-2]": {"hops_in_a_repeat": 12, "repeat_A": {"[1-210]": 1.35, "[10-1-2]": 4.86}, "highest_hop": 4, "migration_barrier_eV": {"r²SCAN": 2.63, "PBEsol": 2.74, "RPBE": 2.42}}}, {"defect": "Ta as an interstitial, or on a site beside an interstitial Ru atom", "not_calculated": "The learned potential put this defect's forms, and any routes that it found, over 1 eV above another's."}], "result": {"in the perfect crystal": {"carried_in_r²SCAN_by": "Ta in place of Ru, with one Ru vacancy", "activation_energy_eV": {"r²SCAN": 5.1, "PBEsol": 5.36, "RPBE": 4.74}}, "along [1-210]": {"carried_in_r²SCAN_by": "Ta in place of Ru, with one Ru vacancy", "activation_energy_eV": {"r²SCAN": 3.88, "PBEsol": 4.1, "RPBE": 3.63}}, "along [10-1-2]": {"carried_in_r²SCAN_by": "Ta in place of Ru, with one Ru vacancy", "activation_energy_eV": {"r²SCAN": 4.57, "PBEsol": 4.84, "RPBE": 4.27}}, "segregation_energy_eV_negative_if_bound": {"r²SCAN": -0.37, "PBEsol": -0.4, "RPBE": -0.35}, "easiest_top_over_the_lowest_state_in_the_perfect_crystal_eV": {"r²SCAN": 3.51, "PBEsol": 3.7, "RPBE": 3.28}, "easiest_direction_less_the_perfect_crystal_eV": {"r²SCAN": -1.22, "PBEsol": -1.26, "RPBE": -1.12}, "agreement": "The methods agree on the sign. In r²SCAN, PBEsol and RPBE the activation energy is lower along the boundary. They span 0.14 eV, or 11% of the largest.", "with_the_segregation_energy_counted": {"about": "That difference plus the segregation energy is the change in the activation energy of the flux of Ta, while it's dilute and in equilibrium with the perfect crystal. A strongly bound one soon fills its sites, and then gains less.", "easiest_direction_less_the_perfect_crystal_eV": {"r²SCAN": -1.58, "PBEsol": -1.66, "RPBE": -1.47}, "agreement": "The methods agree on the sign. In r²SCAN, PBEsol and RPBE that flux has a lower activation energy along the boundary. They span 0.19 eV, or 11% of the largest."}, "log10_rates": {"about": "The common logarithm of (kT/h) exp(−E/kT), per second, with that activation energy as E. The prefactor is assumed, and entropies and correlation are left out, so it may be off by a few powers of ten.", "at_100_C": {"easiest direction": {"r²SCAN": -39.5, "PBEsol": -42.5, "RPBE": -36.1, "spread": 6.4}, "perfect crystal": {"r²SCAN": -56.0, "PBEsol": -59.5, "RPBE": -51.1, "spread": 8.4}}, "at_400_C": {"easiest direction": {"r²SCAN": -15.9, "PBEsol": -17.5, "RPBE": -14.0, "spread": 3.5}, "perfect crystal": {"r²SCAN": -25.0, "PBEsol": -27.0, "RPBE": -22.3, "spread": 4.7}}}}, "structures": {"of": "Ta in place of Ru, with one Ru vacancy, at the boundary, relaxed in r²SCAN", "cell_A": [[6.7603, -4.8633, 0.0], [6.7603, 4.8633, 0.0], [0.0, 0.0, 28.8611]], "boundary_at_z_A": 14.43, "symbols": "Ru Ru Ru Ru Ru Ru Ru Ru Ru Ru Ru Ru Ru Ru Ru Ru Ru Ru Ru Ru Ru Ru Ru Ru Ru Ru Ru Ru Ru Ru Ru Ru Ru Ru Ru Ru Ru Ru Ru Ru Ru Ru Ru Ru Ru Ru Ru Ru Ru Ru Ru Ru Ru Ru Ru Ru Ru Ru Ru Ru Ru Ru Ru Ru Ru Ru Ru Ru Ru Ru Ru Ru Ru Ru Ru Ru Ru Ru Ru Ru Ru Ru Ru Ru Ru Ru Ru Ru Ru Ru Ru Ru Ru Ru Ru Ru Ru Ru Ru Ru Ru Ru Ru Ru Ru Ru Ru Ru Ru Ru Ru Ru Ru Ru Ru Ru Ru Ru Ru Ru Ru Ru Ru Ru Ru Ru Ru Ru Ru Ru Ru Ru Ru Ru Ru Ru Ru Ru Ta", "lowest_form_A": [[2.03, 2.2, 0.0], [0.68, 4.43, 0.0], [0.68, 0.77, 1.88], [0.68, 0.77, 26.98], [4.73, 2.2, 0.0], [3.38, 4.43, 0.0], [3.38, 0.77, 1.88], [3.38, 0.77, 26.98], [7.44, 2.2, 0.0], [6.08, 4.43, 0.0], [6.08, 0.77, 1.88], [6.08, 0.77, 26.98], [10.14, 2.2, 0.0], [8.79, 4.43, 0.0], [8.79, 0.77, 1.88], [8.79, 0.77, 26.98], [12.84, 2.2, 0.0], [11.49, 4.43, 0.0], [11.49, 0.77, 1.88], [11.49, 0.77, 26.98], [0.68, 3.34, 2.28], [2.03, 1.85, 3.98], [-0.68, 4.47, 4.3], [0.68, 2.98, 6.02], [2.02, 0.74, 6.37], [-0.68, 4.11, 8.06], [0.67, 1.87, 8.42], [2.03, 0.38, 10.14], [-0.68, 3.0, 10.46], [0.67, 1.49, 12.15], [0.68, 4.1, 12.51], [0.7, 0.41, 14.43], [0.68, 4.1, 16.35], [0.67, 1.49, 16.72], [-0.68, 3.0, 18.4], [2.03, 0.38, 18.72], [0.67, 1.87, 20.44], [-0.68, 4.11, 20.8], [2.03, 0.74, 22.49], [0.68, 2.98, 22.84], [-0.68, 4.47, 24.56], [2.03, 1.85, 24.88], [0.68, 3.34, 26.58], [3.38, 3.34, 2.28], [4.73, 1.86, 3.98], [2.03, 4.47, 4.3], [3.38, 2.98, 6.02], [4.73, 0.74, 6.37], [2.03, 4.11, 8.08], [3.38, 1.87, 8.42], [4.74, 0.39, 10.12], [2.01, 3.0, 10.48], [3.38, 1.51, 12.17], [3.37, 4.1, 12.54], [2.06, 2.66, 14.43], [3.43, 0.4, 14.43], [3.37, 4.1, 16.32], [3.38, 1.51, 16.69], [2.01, 3.0, 18.38], [4.74, 0.39, 18.74], [3.38, 1.87, 20.44], [2.03, 4.11, 20.78], [4.73, 0.74, 22.5], [3.38, 2.99, 22.84], [2.03, 4.47, 24.56], [4.73, 1.86, 24.88], [3.38, 3.34, 26.58], [6.08, 3.35, 2.28], [7.44, 1.86, 3.98], [4.73, 4.47, 4.3], [6.08, 2.98, 6.02], [7.44, 0.74, 6.37], [4.73, 4.11, 8.08], [6.08, 1.86, 8.42], [7.43, 0.38, 10.12], [4.74, 2.98, 10.48], [6.08, 1.5, 12.26], [6.08, 4.08, 12.56], [4.8, 2.62, 14.43], [6.08, 4.08, 16.3], [6.08, 1.5, 16.6], [4.74, 2.98, 18.38], [7.43, 0.38, 18.74], [6.08, 1.86, 20.44], [4.73, 4.11, 20.78], [7.44, 0.74, 22.5], [6.08, 2.99, 22.84], [4.73, 4.47, 24.56], [7.44, 1.86, 24.88], [6.08, 3.34, 26.58], [8.79, 3.34, 2.28], [10.14, 1.85, 3.98], [7.43, 4.47, 4.3], [8.79, 2.98, 6.02], [10.14, 0.74, 6.37], [7.44, 4.11, 8.08], [8.79, 1.87, 8.42], [10.14, 0.38, 10.14], [7.43, 2.98, 10.48], [8.78, 1.51, 12.17], [8.79, 4.1, 12.54], [7.36, 2.62, 14.43], [8.73, 0.4, 14.43], [8.79, 4.1, 16.32], [8.78, 1.51, 16.69], [7.42, 2.98, 18.38], [10.14, 0.38, 18.73], [8.79, 1.87, 20.44], [7.44, 4.11, 20.79], [10.14, 0.74, 22.49], [8.79, 2.99, 22.84], [7.44, 4.47, 24.56], [10.14, 1.85, 24.88], [8.79, 3.34, 26.58], [11.49, 3.34, 2.28], [12.84, 1.86, 3.98], [10.14, 4.47, 4.3], [11.49, 2.98, 6.02], [12.84, 0.74, 6.37], [10.14, 4.11, 8.08], [11.49, 1.87, 8.42], [12.84, 0.38, 10.14], [10.15, 3.0, 10.48], [11.49, 1.49, 12.15], [11.48, 4.1, 12.51], [10.11, 2.66, 14.43], [11.46, 0.4, 14.43], [11.48, 4.1, 16.35], [11.49, 1.49, 16.72], [10.15, 3.0, 18.39], [12.84, 0.38, 18.72], [11.49, 1.87, 20.44], [10.14, 4.11, 20.78], [12.84, 0.74, 22.49], [11.49, 2.98, 22.84], [10.14, 4.47, 24.56], [12.84, 1.86, 24.88], [11.49, 3.34, 26.58], [-0.68, 2.74, 14.43]], "top_of_the_easiest_route_A": [[2.03, 2.2, 0.0], [0.68, 4.43, 0.0], [0.68, 0.77, 1.88], [0.68, 0.77, 26.98], [4.73, 2.2, 0.0], [3.38, 4.43, 0.0], [3.38, 0.77, 1.88], [3.38, 0.77, 26.98], [7.44, 2.2, 0.0], [6.08, 4.43, 0.0], [6.08, 0.77, 1.88], [6.08, 0.77, 26.98], [10.14, 2.2, 0.0], [8.79, 4.43, 0.0], [8.79, 0.77, 1.88], [8.79, 0.77, 26.98], [12.84, 2.2, 0.0], [11.49, 4.43, 0.0], [11.49, 0.77, 1.88], [11.49, 0.77, 26.98], [0.67, 3.34, 2.28], [2.02, 1.85, 3.97], [-0.68, 4.46, 4.3], [0.67, 2.97, 6.02], [2.02, 0.73, 6.36], [-0.7, 4.1, 8.08], [0.67, 1.84, 8.43], [2.04, 0.33, 10.12], [-0.7, 2.97, 10.46], [0.66, 4.12, 12.56], [-0.67, 2.68, 14.49], [0.76, 0.42, 14.43], [0.65, 4.16, 16.34], [0.68, 1.54, 16.71], [-0.69, 3.04, 18.38], [2.04, 0.41, 18.73], [0.68, 1.89, 20.44], [-0.68, 4.13, 20.78], [2.02, 0.76, 22.5], [0.68, 3.0, 22.84], [-0.68, 4.48, 24.56], [2.03, 1.86, 24.88], [0.68, 3.35, 26.58], [3.38, 3.34, 2.28], [4.73, 1.85, 3.98], [2.03, 4.46, 4.3], [3.38, 2.97, 6.02], [4.73, 0.73, 6.36], [2.02, 4.1, 8.05], [3.37, 1.84, 8.42], [4.72, 0.36, 10.13], [2.07, 2.99, 10.42], [3.42, 1.0, 13.41], [3.35, 3.84, 12.6], [2.0, 2.78, 14.59], [3.38, 4.15, 16.34], [3.38, 1.52, 16.57], [2.04, 3.01, 18.39], [4.72, 0.41, 18.73], [3.38, 1.89, 20.44], [2.03, 4.13, 20.79], [4.73, 0.76, 22.5], [3.38, 3.0, 22.84], [2.03, 4.48, 24.56], [4.73, 1.86, 24.88], [3.38, 3.35, 26.58], [6.08, 3.34, 2.28], [7.44, 1.84, 3.98], [4.73, 4.46, 4.3], [6.08, 2.97, 6.02], [7.43, 0.72, 6.37], [4.73, 4.09, 8.08], [6.08, 1.85, 8.42], [7.42, 0.34, 10.15], [4.7, 2.97, 10.48], [6.01, 1.47, 12.15], [6.07, 4.04, 12.56], [4.76, 2.78, 14.57], [6.0, 0.43, 14.42], [6.1, 4.15, 16.36], [6.08, 1.53, 16.71], [4.72, 3.0, 18.38], [7.44, 0.41, 18.73], [6.08, 1.89, 20.44], [4.73, 4.13, 20.79], [7.44, 0.76, 22.49], [6.08, 3.0, 22.84], [4.73, 4.48, 24.56], [7.44, 1.86, 24.88], [6.08, 3.35, 26.58], [8.79, 3.34, 2.28], [10.14, 1.85, 3.98], [7.44, 4.46, 4.3], [8.78, 2.97, 6.01], [10.14, 0.72, 6.37], [7.45, 4.09, 8.1], [8.79, 1.84, 8.42], [10.15, 0.34, 10.16], [7.44, 2.96, 10.48], [8.78, 1.44, 12.13], [8.77, 3.93, 12.54], [7.42, 2.68, 14.44], [8.79, 0.46, 14.43], [8.8, 4.12, 16.34], [8.79, 1.54, 16.72], [7.45, 3.04, 18.39], [10.14, 0.41, 18.74], [8.79, 1.89, 20.45], [7.44, 4.13, 20.78], [10.14, 0.76, 22.49], [8.79, 3.0, 22.85], [7.44, 4.48, 24.56], [10.14, 1.86, 24.88], [8.79, 3.35, 26.58], [11.49, 3.34, 2.28], [12.84, 1.84, 3.98], [10.14, 4.46, 4.3], [11.49, 2.98, 6.02], [12.84, 0.73, 6.37], [10.14, 4.08, 8.06], [11.49, 1.84, 8.41], [12.83, 0.33, 10.12], [10.14, 2.97, 10.46], [11.47, 1.43, 12.15], [11.54, 3.95, 12.54], [10.15, 2.71, 14.43], [11.5, 0.45, 14.42], [11.48, 4.12, 16.33], [11.49, 1.54, 16.71], [10.14, 3.02, 18.41], [12.84, 0.41, 18.74], [11.49, 1.89, 20.45], [10.14, 4.14, 20.8], [12.84, 0.76, 22.49], [11.49, 3.0, 22.85], [10.14, 4.49, 24.56], [12.84, 1.86, 24.88], [11.49, 3.35, 26.58], [0.8, 1.52, 12.18]]}, "run_times": ["search for forms and paths on the learned potential PET-MAD, 15 runs (95 to 140 atoms): 1 to 4,770 s each on 8 vCPUs (AMD EPYC, Intel Xeon).", "search for forms and paths on the learned potential PET-MAD, 2 runs (139 to 141 atoms): 707 to 2,674 s each on 16 vCPUs (AMD EPYC, Intel Xeon).", "r²SCAN relaxations of forms, paths and saddles in the DFT code, in which at least one calculation stopped for want of memory, 13 runs: 311 to 745 s each on 8 vCPUs (AMD EPYC).", "r²SCAN relaxations of forms, paths and saddles in the DFT code, 13 runs (139 to 140 atoms): 165 to 723 s each on 16 vCPUs (AMD EPYC, Intel Xeon).", "r²SCAN single point, with a search for lower electronic states, in the DFT code, 12 runs (139 to 140 atoms): 45 to 69 s each on one H200.", "PBEsol stresses of the perfect crystal, for its lattice, in the DFT code (2 atoms): 13 s on 16 vCPUs (AMD EPYC).", "PBEsol single point, with a search for lower electronic states, in the DFT code, 2 runs (140 atoms): 323 to 348 s each on 16 vCPUs (AMD EPYC).", "RPBE stresses of the perfect crystal, for its lattice, in the DFT code (2 atoms): 13 s on 16 vCPUs (AMD EPYC).", "RPBE single point, with a search for lower electronic states, in the DFT code, 2 runs (140 atoms): 343 to 361 s each on 16 vCPUs (AMD EPYC).", "r²SCAN relaxations of forms, paths and saddles in the DFT code, 21 runs (95 to 139 atoms): 179 to 2,155 s each on 8 vCPUs (AMD EPYC).", "r²SCAN single point, with a search for lower electronic states, in the DFT code (139 atoms): 48 s on one H100.", "PBEsol single point, with a search for lower electronic states, in the DFT code, 4 runs (139 atoms): 22 to 26 s each on one H200.", "RPBE single point, with a search for lower electronic states, in the DFT code, 2 runs (139 atoms): 23 to 30 s each on one H200.", "RPBE single point, with a search for lower electronic states, in the DFT code, 2 runs (139 atoms): 27 to 30 s each on one H100.", "r²SCAN single point, with a search for lower electronic states, in the DFT code (140 atoms): 725 s on 16 vCPUs (AMD EPYC).", "r²SCAN single point, with a search for lower electronic states, in the DFT code, 10 runs (95 to 96 atoms): 510 to 956 s each on 8 vCPUs (AMD EPYC).", "PBEsol single point, with a search for lower electronic states, in the DFT code, 6 runs (95 to 96 atoms): 238 to 332 s each on 8 vCPUs (AMD EPYC).", "RPBE single point, with a search for lower electronic states, in the DFT code, 6 runs (95 to 96 atoms): 251 to 318 s each on 8 vCPUs (AMD EPYC)."]}